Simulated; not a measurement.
{"property": "how strain changes a point defect's energies", "host": "4H-SiC", "formula": "SiC", "defect": "C on a site of Si paired with Cl on a site of C", "symbol": "C_Si–Cl_C", "method": "Plane-wave PAW DFT, in a supercell of 400 sites with one k-point at Γ, Gaussian smearing of 0.01 eV and no symmetry, at 0 K and without vibrations, dispersion or spin–orbit coupling. Each charge starts from its own lowest site, structure and spin, which a search of many sites, rebonded shapes and random moves had found in r²SCAN and HSE06, without strain and with an older build. HSE06 relaxed the atoms to 0.005 eV/Å without strain, and to 0.01 at each strain of the series. DD-r²SCAN and r²SCAN each moved the atoms again, without strain. Each method has its own lattice and elastic constants, and its cutoff's middle is 390 eV in HSE06, 450 eV in DD-r²SCAN and 450 eV in r²SCAN. DD-r²SCAN is a dielectric-dependent global hybrid on r²SCAN, whose 15.1% of exact exchange is the inverse of r²SCAN's optical permittivity. G₀W₀ gives only the slope of the host's gap, on r²SCAN's orbitals and lattice and among 6×6×2 k-points. Each relaxed cell was searched for lower electronic states, with an open shell's net spin held. A strained one starts from the unstrained structure and magnetic order, so another form may come lower under strain. Dipoles come from the stress less the perfect supercell's, averaged over the defect's own symmetry. Charged formation energies have Kumagai and Oba's correction, with r²SCAN's static permittivity and its slope in the strain. Their dipoles take the band edge's own slope, in place of the program's estimated offset.", "known_error": "Against measurements, and as a share of their mean size, HSE06 missed the volumes of 12 dopants in Si, Ge, GaAs and diamond by 20% on average, the pressure shifts of 16 levels in Si, Ge, GaAs and InP by 19%, and the traceless dipoles of 6 defects in Si and diamond by 26%, with every clear sign right. Most of those levels' shifts are largely the band's own. No other host was checked, and so no oxide or nitride.", "definitions": "Strain and stress are positive in tension. The conventional cell's a lies along x and its b in the plane of x and y, and tensors are listed as xx, yy, zz, yz, xz and xy. The elastic dipole is minus the formation energy's slope in the strain, with the atoms' chemical potentials fixed. The relaxation volume is that energy's slope in the pressure, where 1 Å³ is 6.24 meV/GPa. It's the crystal's change of volume at a fixed number of sites. An atom's listed neighbours are only its nearest, and may leave out bonds that are over about a tenth longer. A charged defect's values depend on where its electrons go, and have the Fermi level tied to the valence band's top unless they name the conduction band. Where a strain splits either edge, dipoles and slopes take its mean, while the series takes the highest valence state and the lowest conduction one. Under biaxial strain the crystal is a film on the named plane with a free face, and under uniaxial stress a bar along the named direction with free sides, both by linear elasticity. Slopes are for the printed orientation under each equivalent plane or direction. The series takes at each sign the one that lowers the energy most, as if the defect could turn. Each charge is oriented and turned by itself, so the difference of two charges' printed slopes needn't be a level's. The values hold only for the printed form and its copies under the host's symmetry. Any form on an unlike site or along an unlike bond (basal instead of along c, or the reverse) wasn't strained, though it can lie close in energy and have slopes of the other sign.", "notes": ["By the search it can also take the charge -1 and 0, at which it wasn't strained."], "host_crystal": {"space_group": "P6_3mc", "a_b_c_Å": {"HSE06": [3.073, 3.073, 10.056], "DD-r²SCAN": [3.069, 3.069, 10.048], "r²SCAN": [3.078, 3.078, 10.077]}, "volume_per_atom_Å3": {"HSE06": 10.28, "DD-r²SCAN": 10.25, "r²SCAN": 10.33}, "bulk_modulus_GPa": {"HSE06": 233, "DD-r²SCAN": 235, "r²SCAN": 227}, "elastic_constants_in_HSE06_GPa": {"C11": 528, "C12": 115, "C13": 58, "C33": 577, "C44": 171, "C66": 207}, "band_gap_eV": {"HSE06": 3.15, "DD-r²SCAN": 3.51, "r²SCAN": 2.61}, "gap_under_pressure_meV_per_GPa": {"HSE06": 2.4, "DD-r²SCAN": 3.0, "r²SCAN": 2.2, "G₀W₀": 4.4}, "dipole_to_add_per_unit_charge_for_the_conduction_band_in_HSE06_eV": [-2.6, -2.6, 6.7, 0.0, 0.0, 0.0]}, "states": [{"charge": 3, "net_spin_μB": 0, "structure_in_HSE06": {"point_group_within_0.1_Å": "m", "in_words": "One Cl has 3 Si at 2.22 to 2.23 Å and 1 C at 2.49 Å, and lies on a site of C, which in the perfect crystal has 4 neighbours at a mean 1.88 Å. One C has 3 C at 1.51 to 1.52 Å, and lies 0.55 Å from a site of Si, which in the perfect crystal has 4 neighbours at a mean 1.88 Å. The host's other largest moves are Si by 0.38 Å, Si by 0.36 Å and Si by 0.36 Å.", "nearest_atoms_Å": ["Cl 0.00 -1.17 -0.42", "C 0.00 1.17 0.42", "C -1.31 1.50 -0.27", "C 1.31 1.50 -0.27", "C 0.00 0.74 1.88", "Si -1.82 -2.20 0.34", "Si 1.82 -2.20 0.34", "Si 0.00 -1.15 -2.66"]}, "Bader_charges_and_volumes_in_HSE06": "Cl -0.89 e and 18.1 Å³; C +0.02 e and 7.1 Å³; the perfect host's C -2.87 e and 16.3 Å³; the perfect host's Si +2.87 e and 4.3 Å³", "elastic_dipole_eV": {"HSE06": [2.9, 14.7, -10.2, 4.5, 0.0, 0.0], "DD-r²SCAN": [3.2, 15.2, -10.0, 4.6, 0.0, 0.0], "r²SCAN": [4.0, 15.5, -9.3, 4.4, 0.0, 0.0]}, "relaxation_volume_Å3": {"HSE06": 1.6, "DD-r²SCAN": 1.8, "r²SCAN": 2.3}, "relaxation_volume_with_the_Fermi_level_at_the_conduction_band_Å3": {"HSE06": 2.8, "DD-r²SCAN": 3.3, "r²SCAN": 3.4}, "slopes_of_the_formation_energy": {"meV_per_%_of_biaxial_strain": {"(0 0 1)": {"HSE06": -196, "DD-r²SCAN": -202, "r²SCAN": -212}}, "meV_per_%_of_strain_under_uniaxial_stress": {"[1 0 0]": {"HSE06": -6, "DD-r²SCAN": -8, "r²SCAN": -15}, "[1 1 0], [0 1 0]": {"HSE06": -113, "DD-r²SCAN": -117, "r²SCAN": -119}}}}, {"charge": 2, "net_spin_μB": 1, "structure_in_HSE06": {"point_group_within_0.04_Å": "m", "in_words": "One Cl has 3 Si at 2.22 to 2.27 Å and 1 C at 2.53 Å, and lies on a site of C, which in the perfect crystal has 4 neighbours at a mean 1.88 Å. One C has 3 C at 1.56 Å, and lies 0.62 Å from a site of Si, which in the perfect crystal has 4 neighbours at a mean 1.89 Å. The host's other largest moves are Si by 0.43 Å, Si by 0.33 Å and Si by 0.33 Å. The largest moments, in μB, are 0.44 on C.", "nearest_atoms_Å": ["C 1.03 -0.59 0.44", "Cl -1.03 0.59 -0.44", "C 0.64 -0.37 1.93", "C 0.60 -1.91 -0.29", "C 1.96 0.43 -0.29", "Si -1.03 2.68 0.33", "Si -2.84 -0.45 0.33", "Si -1.04 0.60 -2.71"]}, "Bader_charges_and_volumes_in_HSE06": "Cl -0.88 e and 18.1 Å³; C -0.07 e and 7.7 Å³", "elastic_dipole_eV": {"HSE06": [11.5, 4.4, -7.3, -3.0, 5.2, -6.2], "DD-r²SCAN": [11.9, 4.7, -7.1, -3.0, 5.3, -6.2], "r²SCAN": [12.3, 5.2, -6.7, -3.0, 5.1, -6.1]}, "relaxation_volume_Å3": {"HSE06": 1.9, "DD-r²SCAN": 2.1, "r²SCAN": 2.5}, "relaxation_volume_with_the_Fermi_level_at_the_conduction_band_Å3": {"HSE06": 2.7, "DD-r²SCAN": 3.1, "r²SCAN": 3.2}, "slopes_of_the_formation_energy": {"meV_per_%_of_biaxial_strain": {"(0 0 1)": {"HSE06": -173, "DD-r²SCAN": -179, "r²SCAN": -187}}, "meV_per_%_of_strain_under_uniaxial_stress": {"[1 0 0], [0 1 0]": {"HSE06": -112, "DD-r²SCAN": -115, "r²SCAN": -117}, "[1 1 0]": {"HSE06": 18, "DD-r²SCAN": 15, "r²SCAN": 10}}}}, {"charge": 1, "net_spin_μB": 0, "structure_in_HSE06": {"point_group_within_0.1_Å": "m", "in_words": "One Cl has 3 Si at 2.23 to 2.24 Å and 1 C at 2.63 Å, and lies on a site of C, which in the perfect crystal has 4 neighbours at a mean 1.88 Å. One C has 3 C at 1.60 Å, and lies 0.81 Å from a site of Si, which in the perfect crystal has 4 neighbours at a mean 1.88 Å. The host's other largest moves are Si by 0.34 Å, Si by 0.34 Å and Si by 0.32 Å.", "nearest_atoms_Å": ["C 0.00 -1.24 0.44", "Cl 0.00 1.24 -0.44", "C 0.00 -0.56 1.88", "C 1.38 -1.35 -0.37", "C -1.38 -1.35 -0.37", "Si 0.00 1.31 -2.67", "Si 1.80 2.36 0.26", "Si -1.80 2.36 0.27"]}, "Bader_charges_and_volumes_in_HSE06": "Cl -0.88 e and 18.3 Å³; C -0.29 e and 7.9 Å³", "elastic_dipole_eV": {"HSE06": [-1.6, 13.2, -5.9, -4.3, 0.0, 0.0], "DD-r²SCAN": [-1.2, 13.4, -5.4, -4.2, 0.0, 0.0], "r²SCAN": [-0.6, 14.1, -5.2, -4.1, 0.0, 0.0]}, "relaxation_volume_Å3": {"HSE06": 1.3, "DD-r²SCAN": 1.5, "r²SCAN": 1.9}, "relaxation_volume_with_the_Fermi_level_at_the_conduction_band_Å3": {"HSE06": 1.7, "DD-r²SCAN": 2.0, "r²SCAN": 2.3}, "slopes_of_the_formation_energy": {"meV_per_%_of_biaxial_strain": {"(0 0 1)": {"HSE06": -129, "DD-r²SCAN": -132, "r²SCAN": -144}}, "meV_per_%_of_strain_under_uniaxial_stress": {"[1 0 0]": {"HSE06": 39, "DD-r²SCAN": 35, "r²SCAN": 31}, "[1 1 0], [0 1 0]": {"HSE06": -96, "DD-r²SCAN": -96, "r²SCAN": -102}}}}], "levels": [{"transition": "(+3/+2)", "notes": ["These charges' lowest forms are different centres, on unlike sites, along unlike axes or with their parts exchanged. So this level and its shifts hold only if the defect can move from one to the other."], "above_the_valence_band_eV": {"HSE06": 0.9, "DD-r²SCAN": 0.95, "r²SCAN": 0.51}, "growth_of_its_distance_from_the_valence_band_meV_per_GPa": {"HSE06": 2, "DD-r²SCAN": 2, "r²SCAN": 1}, "growth_of_its_distance_from_the_conduction_band_meV_per_GPa": {"HSE06": 1, "DD-r²SCAN": 1, "r²SCAN": 1}}, {"transition": "(+2/+1)", "notes": ["These charges' lowest forms are different centres, on unlike sites, along unlike axes or with their parts exchanged. So this level and its shifts hold only if the defect can move from one to the other."], "above_the_valence_band_eV": {"HSE06": 1.96, "DD-r²SCAN": 2.18, "r²SCAN": 1.57}, "growth_of_its_distance_from_the_valence_band_meV_per_GPa": {"HSE06": -4, "DD-r²SCAN": -4, "r²SCAN": -4}, "growth_of_its_distance_from_the_conduction_band_meV_per_GPa": {"HSE06": 6, "DD-r²SCAN": 7, "r²SCAN": 6}}], "agreement_of_the_methods": "Each of the defect's volumes and slopes has 3 methods. Of the 16 that aren't close to zero, they agree on every sign, and their range is a median 18% of the largest size.", "series_in_HSE06": {"hydrostatic_pressure": {"volume_change_%": [-1.5, 0.0, 1.5], "pressure_GPa": [3.6, 0.0, -3.38], "band_gap_eV": [3.154, 3.146, 3.137], "charge_+3": {"change_in_formation_energy_meV": [37, 0, -41], "the_same_at_the_conduction_band_meV": [61, 0, -67], "mean_distance_from_Cl_to_its_3_nearest_Si_Å": [2.214, 2.226, 2.237], "mean_distance_from_C_to_its_3_nearest_C_Å": [1.512, 1.518, 1.524]}, "charge_+2": {"change_in_formation_energy_meV": [41, 0, -45], "the_same_at_the_conduction_band_meV": [57, 0, -63], "mean_distance_from_Cl_to_its_3_nearest_Si_Å": [2.226, 2.237, 2.248], "mean_distance_from_C_to_its_3_nearest_C_Å": [1.554, 1.561, 1.568]}, "charge_+1": {"change_in_formation_energy_meV": [26, 0, -31], "the_same_at_the_conduction_band_meV": [35, 0, -40], "mean_distance_from_Cl_to_its_3_nearest_Si_Å": [2.224, 2.235, 2.247], "mean_distance_from_C_to_its_3_nearest_C_Å": [1.592, 1.599, 1.607]}, "(+3/+2)_between_different_centres_above_the_valence_band_eV": [0.9, 0.896, 0.891], "(+2/+1)_between_different_centres_above_the_valence_band_eV": [1.944, 1.959, 1.973]}, "biaxial_strain_on_(0 0 1)": {"strain_%": [-2.0, -1.0, 0.0, 1.0, 2.0], "stress_GPa": [-13.71, -6.58, 0.0, 6.06, 11.62], "volume_change_per_unit_strain": 1.8, "band_gap_eV": [2.986, 3.073, 3.146, 3.145, 3.042], "rise_of_the_valence_top_beyond_its_mean_slope_meV": [14, 3, 0, 62, 158], "charge_+3": {"change_in_formation_energy_meV": [408, 201, 0, -20, 46], "the_same_at_the_conduction_band_meV": [-71, -18, 0, -23, -265], "mean_distance_from_Cl_to_its_3_nearest_Si_Å": [2.202, 2.214, 2.226, 2.238, 2.25], "mean_distance_from_C_to_its_3_nearest_C_Å": [1.506, 1.512, 1.518, 1.523, 1.528]}, "charge_+2": {"change_in_formation_energy_meV": [347, 174, 0, -59, -66], "the_same_at_the_conduction_band_meV": [28, 28, 0, -61, -274], "mean_distance_from_Cl_to_its_3_nearest_Si_Å": [2.211, 2.224, 2.237, 2.25, 2.263], "mean_distance_from_C_to_its_3_nearest_C_Å": [1.548, 1.555, 1.561, 1.568, 1.573]}, "charge_+1": {"change_in_formation_energy_meV": [229, 122, 0, -77, -141], "the_same_at_the_conduction_band_meV": [69, 49, 0, -78, -245], "mean_distance_from_Cl_to_its_3_nearest_Si_Å": [2.209, 2.222, 2.235, 2.249, 2.262], "mean_distance_from_C_to_its_3_nearest_C_Å": [1.588, 1.594, 1.599, 1.605, 1.61]}, "(+3/+2)_between_different_centres_above_the_valence_band_eV": [0.835, 0.869, 0.896, 0.856, 0.783], "(+2/+1)_between_different_centres_above_the_valence_band_eV": [1.84, 1.906, 1.959, 1.941, 1.884]}, "uniaxial_stress_along_[1 0 0]_unless_another_is_named": {"strain_%": [-1.0, 0.0, 1.0], "stress_GPa": [-5.12, 0.0, 4.87], "volume_change_per_unit_strain": 0.71, "band_gap_eV": [3.04, 3.146, 3.068], "rise_of_the_valence_top_beyond_its_mean_slope_meV": [55, 0, 50], "charge_+3": {"direction": ["[1 0 0]", null, "[1 1 0]"], "change_in_formation_energy_meV": [167, 0, 28], "the_same_at_the_conduction_band_meV": [-150, 0, -205], "mean_distance_from_Cl_to_its_3_nearest_Si_Å": [2.219, 2.226, 2.229], "mean_distance_from_C_to_its_3_nearest_C_Å": [1.514, 1.518, 1.519]}, "charge_+2": {"direction": ["[1 1 0]", null, "[1 0 0]"], "change_in_formation_energy_meV": [88, 0, -20], "the_same_at_the_conduction_band_meV": [-124, 0, -175], "mean_distance_from_Cl_to_its_3_nearest_Si_Å": [2.23, 2.237, 2.241], "mean_distance_from_C_to_its_3_nearest_C_Å": [1.556, 1.561, 1.562]}, "charge_+1": {"direction": ["[1 0 0]", null, "[1 1 0]"], "change_in_formation_energy_meV": [12, 0, -54], "the_same_at_the_conduction_band_meV": [-94, 0, -132], "mean_distance_from_Cl_to_its_3_nearest_Si_Å": [2.229, 2.235, 2.24], "mean_distance_from_C_to_its_3_nearest_C_Å": [1.593, 1.599, 1.599]}, "(+3/+2)_between_different_centres_above_the_valence_band_eV": [0.817, 0.896, 0.848], "(+2/+1)_between_different_centres_above_the_valence_band_eV": [1.882, 1.959, 1.925]}}, "run_times": ["HSE06 relaxation and search for lower states of the perfect supercell, in the DFT code (400 atoms): 36 s on one H200.", "HSE06 relaxation and search for lower states, in the DFT code, 3 runs (400 atoms): 31 to 54 s each on one H100.", "HSE06 relaxations and searches for lower states under strain of the perfect supercell, in the DFT code, 3 runs (400 atoms): 63 to 113 s each on one H200.", "HSE06 relaxations and searches for lower states under strain of the perfect supercell, in the DFT code (400 atoms): 61 s on one H100.", "HSE06 relaxations and searches for lower states under strain, in the DFT code, 3 runs (400 atoms): 186 to 220 s each on one H100.", "DD-r²SCAN relaxation and search for lower states of the perfect supercell, in the DFT code (400 atoms): 45 s on one H100.", "DD-r²SCAN relaxation and search for lower states, in the DFT code, 3 runs (400 atoms): 41 to 70 s each on one H100.", "r²SCAN relaxation and search for lower states of the perfect supercell, in the DFT code (400 atoms): 122 s on 16 vCPUs (AMD EPYC).", "r²SCAN relaxation and search for lower states, in the DFT code, 3 runs (400 atoms): 170 to 214 s each on 16 vCPUs (AMD EPYC, Intel Xeon)."]}